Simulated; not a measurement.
{"title": "P dissolved in Ni₂Al₃, between its sites and at its vacancies", "series": ["Light impurities in Ni₂Al₃, at Al vacancies", "Light impurities in Ni₂Al₃, at Ni vacancies", "Light impurities in Ni₂Al₃, between the sites", "P in intermetallic compounds, at vacancies", "P in intermetallic compounds, between the sites"], "method": "Plane-wave PAW DFT in VASP 6.6.1, in a neutral periodic cell of the ideal crystal, of fixed size, with no spin–orbit coupling. The supercells have no spin, though PBEsol tested the guest's main structures for a moment. The learned potentials PET-MAD-S 1.6 and PET-OMat-S 1.0 proposed structures and shaped the optimiser's steps, and give none of the values. r²SCAN relaxed them with quicker settings: a coarse 2×2×2 k-mesh, a smearing of 0.2 eV, a cutoff of 400 eV, and softer PAW datasets, some with fewer semicore shells. Those also gave the guest's force constants, by central differences with the host held still. Its final energies are single points at 500 eV, with the recommended or harder datasets, on a 5×5×5 mesh in the coarse mesh's density (Harris's energy), extrapolated from a smearing of 0.1 eV to none. For those each structure was given any symmetry that it had within 0.1 Å, and stretched to those datasets' lattice, which was relaxed at 800 eV. r²SCAN+rVV10, PBEsol and RPBE gave single points at those structures on the coarse mesh, stretched to each one's own lattice (for r²SCAN+rVV10 only to first order, by the pressure), and take r²SCAN's correction for the mesh and its force constants. Each relaxed its own gases and elements.", "search": "Each potential relaxed the guest from starts all over the crystal and within 2.8 Å of each vacancy, and shook the lowest forms. Forms with a neighbour of another element in the vacancy, and the guest at that neighbour's site, were also sought. r²SCAN screened the unlike low ones by single points, and relaxed the likeliest. A lower form can be missed, and the guest meets no other defect or guest. Twenty random cases were searched again, harder and from another seed but with the same potentials. They gave no lower interstitial, and one trap that was 0.04 eV lower. ", "definitions": "A solution energy is that of putting one guest atom in the crystal, in the lowest form found, and is positive where that costs energy. It's static unless it has the zero-point energies, of the guest and the gas alone. At a vacancy the guest may take the empty site or lie beside it, and the removed atom joins its own pure element (face-centred cubic Al; face-centred cubic Ni), so those energies are lower in a crystal that is poor in that element, and the sites are not for one equilibrium. A binding energy is that gained when an interstitial guest meets a vacancy that is already there. A solubility is the guests per host atom in equilibrium with 1 bar of each named gas, for an ideal gas and guests that don't meet. Above about −2 it only says how far the guest's activity must fall for the solution to be dilute, and any compound that the guest forms with the host would cap it. Values at a temperature count the guest's own harmonic vibrations and its equivalent places, but not the host's vibrations, expansion, melting or changes of phase, which can be worth a decade or two. A relaxation volume is the defect's swelling of the crystal at a fixed shape: the rise in the cell's pressure times its volume, over the bulk modulus for an even scaling of the perfect crystal. A free crystal's can differ much where the crystal is anisotropic or its atoms shift under pressure, and a small one even in sign. The strain energy is roughly what the even swelling would release, and hasn't been taken off.", "known_errors": "We found no sound measurement for this sort of guest and host, so these values are unchecked. In tests, a still finer mesh moved solution and binding energies by up to 0.07 eV (6%) in eight cases, harder datasets at 600 eV by up to 0.04 eV (1%) in six, and a self-consistent density moved five solution energies by up to 0.03 eV (1%). Seventeen metals' vacancies were within 3% of a second program's. The fine mesh's own correction can be 0.6 eV (20 to 60%), so the other methods, which borrow it, aren't wholly independent. The cell's size wasn't tested. Relaxation volumes come from the coarse mesh, and were up to 12% off for five interstitials, and probably about 20% for copper's vacancy, though one doubtful test gave 50%.", "host": {"name": "Ni₂Al₃", "structure": "Ni₂Al₃ type", "space_group": "P-3m1 (164)", "r²SCAN lattice constants, Å": [4.002, 4.001, 4.866], "r²SCAN bulk modulus, under a uniform stretch with no relaxation, GPa": 145, "supercell": "90 sites, about 12 Å or more from their images", "formation energy, eV per atom": {"r²SCAN": -0.65, "r²SCAN+rVV10": -0.64, "PBEsol": -0.62, "RPBE": -0.6}, "r²SCAN mean Bader charges, e": {"Ni": -2.64, "Al": 1.76}}, "forms": {"as an interstitial": {"solution energy, eV": {"from P₂ gas": {"static": {"r²SCAN": -0.07, "r²SCAN+rVV10": -0.34, "PBEsol": -0.51, "RPBE": 0.29}, "with zero-point energies": {"r²SCAN": -0.04, "r²SCAN+rVV10": -0.31, "PBEsol": -0.48, "RPBE": 0.31}}, "from PH₃, leaving H₂": {"static": {"r²SCAN": 0.9, "r²SCAN+rVV10": 0.64, "PBEsol": 0.56, "RPBE": 1.09}, "with zero-point energies": {"r²SCAN": 0.71, "r²SCAN+rVV10": 0.45, "PBEsol": 0.38, "RPBE": 0.91}}}, "agreement": "r²SCAN, r²SCAN+rVV10, PBEsol and RPBE put the static solution energy from P₂ gas from -0.51 to 0.29 eV, a spread of 1143% of r²SCAN's value, and differ on its sign.", "log₁₀ of the solubility in this form": {"under P₂": {"100 °C": {"r²SCAN": -4.3, "r²SCAN+rVV10": -0.7, "PBEsol": 1.6, "RPBE": -9.1}, "400 °C": {"r²SCAN": -4.4, "r²SCAN+rVV10": -2.4, "PBEsol": -1.2, "RPBE": -7.1}, "800 °C": {"r²SCAN": -4.3, "r²SCAN+rVV10": -3.1, "PBEsol": -2.4, "RPBE": -6.0}}, "under PH₃ and H₂": {"100 °C": {"r²SCAN": -10.6, "r²SCAN+rVV10": -7.0, "PBEsol": -6.1, "RPBE": -13.3}, "400 °C": {"r²SCAN": -5.5, "r²SCAN+rVV10": -3.5, "PBEsol": -3.1, "RPBE": -7.0}, "800 °C": {"r²SCAN": -2.9, "r²SCAN+rVV10": -1.7, "PBEsol": -1.4, "RPBE": -3.9}}}, "r²SCAN's lowest form": {"form": "The guest is on a site of Al, 0.33 Å from its centre. An atom of Al (2.7 Å from the guest) lies off the sites, or shares one.", "guest's nearest atoms' distances, Å": {"Ni": [2.24, 2.24, 2.24, 2.39, 2.39, 2.39], "Al": [2.65, 2.75, 2.75, 2.75]}, "guest's Bader charge, e": -0.72, "guest's Bader volume, Å³": 15.6, "quanta of the guest's vibrations, meV": [24, 39, 39], "relaxation volume, Å³": 4.2, "strain energy of the fixed cell, eV": 0.01, "atoms around the guest (x y z from it, Å)": "Ni 1.91 1.10 -0.38; Ni -1.91 1.10 -0.38; Ni 0.00 -2.21 -0.38; Ni 0.00 2.12 1.09; Ni 1.84 -1.06 1.09; Ni -1.84 -1.06 1.09; Al 0.00 0.00 2.65; Al 0.00 2.36 -1.41; Al 2.04 -1.18 -1.41; Al -2.04 -1.18 -1.41; Al -2.18 1.26 2.06; Al 2.18 1.26 2.06; Al 0.00 -2.51 2.06"}, "other low forms": [{"static energy over that form, eV": {"r²SCAN": 0.15, "r²SCAN+rVV10": 0.16, "PBEsol": 0.19, "RPBE": 0.15}, "in r²SCAN": {"form": "The guest is on a site of Al, 0.19 Å from its centre. An atom of Al (2.5 Å from the guest) lies off the sites, or shares one.", "guest's nearest atoms' distances, Å": {"Ni": [2.27, 2.33, 2.33, 2.41, 2.42], "Al": [2.54, 2.64, 2.82, 2.82]}, "guest's Bader charge, e": -0.88, "guest's Bader volume, Å³": 17.8, "quanta of the guest's vibrations, meV": [22, 34, 38], "relaxation volume, Å³": 4.0, "strain energy of the fixed cell, eV": 0.01, "atoms around the guest (x y z from it, Å)": "Ni -1.80 1.04 -0.92; Ni 0.15 -0.09 -2.32; Ni 0.24 -0.14 2.32; Ni 2.07 0.92 -0.84; Ni 0.24 -2.25 -0.84; Al 2.11 -1.22 0.72; Al -1.88 1.09 1.51; Al -1.87 -1.27 -1.69; Al 0.17 2.26 -1.69; Al 2.23 1.24 1.54; Al 0.04 -2.56 1.54; Al 2.20 -1.27 -2.00"}}]}, "at the Al vacancy": {"site": "Al has 2 kinds of site, and its lowest vacancy found is on the Wyckoff site 1a alone, and on the site 2d with the guest, so the binding energy includes that move.", "lone vacancy's formation energy, eV": {"r²SCAN": 3.21, "r²SCAN+rVV10": 3.28, "PBEsol": 3.15, "RPBE": 2.75}, "solution energy, with the making of the vacancy, eV": {"from P₂ gas": {"static": {"r²SCAN": -0.48, "r²SCAN+rVV10": -0.7, "PBEsol": -0.84, "RPBE": -0.11}, "with zero-point energies": {"r²SCAN": -0.46, "r²SCAN+rVV10": -0.68, "PBEsol": -0.82, "RPBE": -0.09}}, "from PH₃, leaving H₂": {"static": {"r²SCAN": 0.49, "r²SCAN+rVV10": 0.28, "PBEsol": 0.23, "RPBE": 0.69}, "with zero-point energies": {"r²SCAN": 0.29, "r²SCAN+rVV10": 0.08, "PBEsol": 0.04, "RPBE": 0.51}}}, "binding energy, eV": {"static": {"r²SCAN": 3.62, "r²SCAN+rVV10": 3.64, "PBEsol": 3.48, "RPBE": 3.15}, "with zero-point energies": {"r²SCAN": 3.63, "r²SCAN+rVV10": 3.65, "PBEsol": 3.49, "RPBE": 3.15}}, "agreement": "r²SCAN, r²SCAN+rVV10, PBEsol and RPBE put the static binding energy from 3.15 to 3.64 eV, a spread of 14% of r²SCAN's value.", "log₁₀ of the vacancies per host atom that would trap half of the guests": {"100 °C": {"r²SCAN": -49.8, "r²SCAN+rVV10": -50.0, "PBEsol": -47.9, "RPBE": -43.3}, "400 °C": {"r²SCAN": -27.9, "r²SCAN+rVV10": -28.0, "PBEsol": -26.9, "RPBE": -24.3}, "800 °C": {"r²SCAN": -17.6, "r²SCAN+rVV10": -17.7, "PBEsol": -17.0, "RPBE": -15.4}}, "in r²SCAN": {"form": "The guest is on a site of Al, 0.01 Å from its centre.", "guest's nearest atoms' distances, Å": {"Ni": [2.35, 2.35, 2.4, 2.4, 2.4], "Al": [2.75, 2.75, 2.75, 2.93, 2.93, 2.93]}, "guest's Bader charge, e": -0.78, "guest's Bader volume, Å³": 18.7, "quanta of the guest's vibrations, meV": [27, 27, 36], "relaxation volume, Å³": -4.0, "strain energy of the fixed cell, eV": 0.01, "atoms around the guest (x y z from it, Å)": "Ni 0.00 0.00 2.35; Ni 0.00 0.00 -2.35; Ni -1.91 1.10 -0.94; Ni 1.91 1.10 -0.94; Ni 0.00 -2.21 -0.94; Al -2.02 1.17 1.45; Al 2.02 1.17 1.45; Al 0.00 -2.33 1.45; Al 0.00 2.35 -1.75; Al -2.04 -1.18 -1.75; Al 2.04 -1.18 -1.75"}}, "at the Ni vacancy": {"lone vacancy's formation energy, eV": {"r²SCAN": 2.14, "r²SCAN+rVV10": 2.15, "PBEsol": 2.06, "RPBE": 1.93}, "solution energy, with the making of the vacancy, eV": {"from P₂ gas": {"static": {"r²SCAN": 1.08, "r²SCAN+rVV10": 0.87, "PBEsol": 0.74, "RPBE": 1.31}, "with zero-point energies": {"r²SCAN": 1.09, "r²SCAN+rVV10": 0.88, "PBEsol": 0.75, "RPBE": 1.32}}, "from PH₃, leaving H₂": {"static": {"r²SCAN": 2.05, "r²SCAN+rVV10": 1.85, "PBEsol": 1.81, "RPBE": 2.11}, "with zero-point energies": {"r²SCAN": 1.85, "r²SCAN+rVV10": 1.65, "PBEsol": 1.61, "RPBE": 1.92}}}, "binding energy, eV": {"static": {"r²SCAN": 0.99, "r²SCAN+rVV10": 0.95, "PBEsol": 0.81, "RPBE": 0.92}, "with zero-point energies": {"r²SCAN": 1.0, "r²SCAN+rVV10": 0.96, "PBEsol": 0.82, "RPBE": 0.93}}, "agreement": "r²SCAN, r²SCAN+rVV10, PBEsol and RPBE put the static binding energy from 0.81 to 0.99 eV, a spread of 18% of r²SCAN's value.", "log₁₀ of the vacancies per host atom that would trap half of the guests": {"100 °C": {"r²SCAN": -14.1, "r²SCAN+rVV10": -13.5, "PBEsol": -11.7, "RPBE": -13.0}, "400 °C": {"r²SCAN": -8.0, "r²SCAN+rVV10": -7.6, "PBEsol": -6.7, "RPBE": -7.4}, "800 °C": {"r²SCAN": -5.1, "r²SCAN+rVV10": -4.9, "PBEsol": -4.3, "RPBE": -4.7}}, "in r²SCAN": {"form": "The guest is on a site of Ni, 0.03 Å from its centre.", "guest's nearest atoms' distances, Å": {"Al": [2.49, 2.56, 2.56, 2.56, 2.57, 2.68, 2.68, 2.68], "Ni": [2.66, 2.66, 2.66]}, "guest's Bader charge, e": -2.09, "guest's Bader volume, Å³": 24.0, "quanta of the guest's vibrations, meV": [26, 26, 29], "relaxation volume, Å³": 5.1, "strain energy of the fixed cell, eV": 0.01, "atoms around the guest (x y z from it, Å)": "Al 0.00 0.00 2.49; Al -2.09 1.21 -0.85; Al 2.09 1.21 -0.85; Al 0.00 -2.42 -0.85; Al 0.00 0.00 -2.57; Ni 0.00 2.25 -1.42; Ni -1.95 -1.13 -1.42; Ni 1.95 -1.13 -1.42; Al 2.15 -1.24 1.01; Al -2.15 -1.24 1.01; Al 0.00 2.48 1.01"}}}, "run_times": ["a perfect crystal, relaxed in r²SCAN in VASP, 4 runs (1 to 5 atoms): 50 to 690 s each on 32 vCPUs (AMD EPYC).", "a perfect crystal, relaxed in PBEsol in VASP, 3 runs (1 to 5 atoms): 27 to 239 s each on 32 vCPUs (AMD EPYC, Intel Xeon).", "a perfect crystal, relaxed in RPBE in VASP, 3 runs (1 to 5 atoms): 27 to 380 s each on 32 vCPUs (AMD EPYC).", "a perfect crystal, relaxed in r²SCAN+rVV10 in VASP, 3 runs (1 to 5 atoms): 52 to 560 s each on 32 vCPUs (AMD EPYC, Intel Xeon).", "a reference gas, relaxed in r²SCAN in VASP, with its vibrations, 3 runs (2 to 4 atoms): 186 to 377 s each on 16 vCPUs (AMD EPYC).", "a reference gas, relaxed in PBEsol in VASP, with its vibrations, 3 runs (2 to 4 atoms): 65 to 195 s each on 16 vCPUs (AMD EPYC, Intel Xeon).", "a reference gas, relaxed in RPBE in VASP, with its vibrations, 3 runs (2 to 4 atoms): 90 to 153 s each on 16 vCPUs (AMD EPYC).", "a reference gas, relaxed in r²SCAN+rVV10 in VASP, with its vibrations, 3 runs (2 to 4 atoms): 446 to 859 s each on 16 vCPUs (AMD EPYC).", "single points in r²SCAN and r²SCAN+rVV10 in VASP, with Bader charges by critic2, and r²SCAN's levels on the fine mesh, 9 runs (89 to 91 atoms): 1,411 to 3,689 s each on 32 vCPUs (AMD EPYC, Intel Xeon).", "a PBEsol single point in VASP, on the coarse mesh, 9 runs (89 to 91 atoms): 352 to 549 s each on 16 vCPUs (AMD EPYC, Intel Xeon).", "a RPBE single point in VASP, on the coarse mesh, 9 runs (89 to 91 atoms): 296 to 821 s each on 16 vCPUs (AMD EPYC, Intel Xeon).", "a search for forms and paths with the learned potential PET-MAD-S 1.6, which only proposes structures (91 atoms): 2,681 s on 8 vCPUs (AMD EPYC).", "a search for forms and paths with the learned potential PET-OMat-S 1.0, which only proposes structures (91 atoms): 1,123 s on 8 vCPUs (AMD EPYC).", "the choice of the next runs, with any further paths from the learned potential PET-MAD-S 1.6, 6 runs: 3 to 647 s each on 4 vCPUs (AMD EPYC, Intel Xeon).", "a r²SCAN single point in VASP, to screen a proposed structure, 81 runs (89 to 91 atoms): 312 to 1,318 s each on 16 vCPUs (AMD EPYC, Intel Xeon).", "a r²SCAN relaxation in VASP, with the guest's force constants, 5 runs (90 to 91 atoms): 1,075 to 2,526 s each on 32 vCPUs (AMD EPYC, Intel Xeon).", "a r²SCAN search for a saddle in VASP, with the guest's force constants and a descent to its ends, 3 runs (91 atoms): 2,372 to 3,158 s each on 32 vCPUs (AMD EPYC, Intel Xeon).", "PBEsol single points in VASP, with and without spin, 4 runs (90 to 91 atoms): 625 to 1,087 s each on 16 vCPUs (AMD EPYC, Intel Xeon).", "a search for single sites' forms with the learned potential PET-MAD-S 1.6, which only proposes structures, 2 runs (89 atoms): 272 to 618 s each on 4 vCPUs (AMD EPYC).", "a search for single sites' forms with the learned potential PET-OMat-S 1.0, which only proposes structures, 2 runs (89 atoms): 242 to 351 s each on 4 vCPUs (AMD EPYC).", "a r²SCAN relaxation in VASP, 5 runs (89 atoms): 475 to 718 s each on 32 vCPUs (AMD EPYC, Intel Xeon).", "a search for the guest's forms at a vacancy with the learned potential PET-MAD-S 1.6, which only proposes structures, 4 runs (90 atoms): 142 to 402 s each on 8 vCPUs (AMD EPYC, Intel Xeon).", "a search for the guest's forms at a vacancy with the learned potential PET-OMat-S 1.0, which only proposes structures, 2 runs (90 atoms): 182 to 196 s each on 8 vCPUs (AMD EPYC)."]}